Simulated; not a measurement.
{"reaction": "SiH(CH3)3 + Si2H6 → CH3Si(CH3)2SiH3 + SiH4", "what": "Silylation in the gas: H on Si changes places with SiH3 on the Si of Si2H6.", "about": "One reaction of two uncharged molecules in the gas. The first is a precursor for atomic layer or chemical vapour deposition, a fragment of one or the product of its earlier exchanges, and the other a co-reactant, etchant, by-product or radical that it may meet. Such reactions run where doses overlap, and are only analogues of those on a surface. The reaction was listed by rule, so the same pair may react faster in another way, and its molecules may never have been made. Each is taken as a monomer, though some, such as BH3 and many of Al's, dimerise. Formulas show which atoms are joined, and no multiple bonds.", "method": {"program": "PySCF 2.15.1, in Gaussian basis sets with density fitting. Elements beyond Kr have scalar-relativistic core potentials, and lighter ones no relativity.", "search": "The learned potential OrbMol-v2 searched each molecule's shapes, conformers and spins. It sought the path from random guesses with the bonds half made, and by drawing the free molecules together, and followed each saddle down on both sides. Isomers of one complex are taken to interconvert freely.", "structures": "The lowest few forms of each molecule and the lowest path's saddles were relaxed in ωB97X-D3(BJ), in def2-TZVP with def2-SVP on C and H. So were that path's intermediates, and the reactants' complex and the deepest one where the potential binds them by over 34 kJ/mol, in one whole spin. That functional also gave the harmonic vibrations (by finite differences), the dipoles, the Mayer bond orders and the Hirshfeld charges, whose free atoms are spherical, spin-restricted Hartree–Fock ones.", "energies": "Single points on those structures in def2-TZVPD, with no counterpoise correction. ωB97M-V is the main method, and each molecule has the spin that is lowest in it. Open shells are unrestricted, and so is a singlet saddle, pair's complex or molecule with a partly filled d shell, where ωB97X-D3(BJ) finds that lower. Those states were tested for stability only in that functional, from which the others start. The d⁰ molecules of Cr, Ru and Os were tested too, unless a doubt says otherwise, but are taken as open shells only where all four functionals prefer that by 8 kJ/mol or more, since exact exchange favours it. Other singlet molecules are restricted and untested. r²SCAN has no exact exchange, and usually puts barriers too low. Spin–orbit coupling is left out, but for the levels of free O, OH and halogen atoms, which are from separate first-order PBE0 runs in our DFT code.", "CCSD(T)": "On restricted Hartree–Fock orbitals with a frozen core, in def2-TZVPP, plus MP2's change on going to def2-QZVPP. It isn't extrapolated to a complete basis. Transition metals' outer s and p shells, and the d shells of Ga to Br and In to I, are correlated in these valence bases with no counterpoise correction, which overbinds their saddles and complexes (by up to 26 kJ/mol, or 39%, in a few tests in MP2).", "thermal_terms": "Ideal gases at 1 bar, of rigid rotors with unscaled harmonic vibrations, each in one conformer. The entropy of modes under about 100 cm⁻¹ is damped by Grimme's formula. All the methods share these terms.", "rates": "Transition-state theory from the free reactants over each saddle, with Eckart's tunnelling. That is in series with their meeting, as hard spheres 5 Å across, and with the products' parting, by detailed balance with such a meeting (or for a single product, with its falling apart at kT/h). They're forward rates, in the limit of high pressure, with any complex in a steady state. An error of 10 kJ/mol changes one eightfold at 300 °C. The shared entropies' error can be tenfold too, and isn't in the spread."}, "known_errors": ["Against measurements on small molecules, ωB97M-V missed three of our five marks. Its reaction enthalpies are off by 7 kJ/mol on average (8%) in 27 cases with no transition metal, which passed, and by 20 (24%) in 14 with one, which missed. Its 16 rates of abstraction are off threefold on average, which passed. Its 12 other rates are off twentyfold, and their changes between like cases by 106%, which missed. The worst are its only two of transition metals: Ti(NMe2)4 with NH3 is ten million times too slow, for no known reason, and Fe(CO)4 with H2, which changes spin, 20,000 times too fast. Its 20 activation energies are off by 7 kJ/mol (42%), which missed. In that order CCSD(T), which lacks that Ti case, is off by 6%, 16%, elevenfold, eightfold and 21%. Four more cases have no calculated rate. Nearly all the rates are of silanes and germanes, and none is of Mo, W, Ru, Rh or Ir, nor of an exchange between centres, a silylation, an addition to an oxo or a transfer of O.", "In 47 random cases with a rate, most of them small, a separate search from other random starts gave one over ten times higher in 1 (2%), by 300,000 times, and over ten times lower in 2.", "DFT refines only the potential's lowest saddle for a stage, unless that fails. "], "molecules": {"SiH(CH3)3": {"spin": "singlet", "reacting_bonds": ["Si–H 1.49 Å, order 0.94"], "charges_e": ["Si +0.36"], "dipole_D": 0.64, "symmetry_number": 3}, "Si2H6": {"spin": "singlet", "reacting_bonds": ["Si–Si 2.33 Å, order 0.95"], "charges_e": ["Si +0.20"], "dipole_D": 0.0, "symmetry_number": 6}, "CH3Si(CH3)2SiH3": {"spin": "singlet", "reacting_bonds": ["Si–Si 2.33 Å, order 0.93"], "charges_e": ["Si +0.29"], "dipole_D": 1.33, "symmetry_number": 3}, "SiH4": {"spin": "singlet", "reacting_bonds": ["Si–H 1.48 Å, order 0.96"], "charges_e": ["Si +0.29"], "dipole_D": 0.0, "symmetry_number": 12}}, "reaction_enthalpy_at_298_K_kJ_mol": {"ωB97M-V": 2.9, "PW6B95-D3(BJ)": 3.1, "PBE0-D3(BJ)": 2.5, "r²SCAN-D4": 3.5, "CCSD(T)": 2.6, "range": "1.0 kJ/mol, of values near zero", "signs": "agree"}, "of_which_zero_point_kJ_mol": -2.7, "reaction_entropy_at_298_K_J_mol_K": -8.9, "ωB97M-V_reaction_free_energy_at_1_bar_kJ_mol": {"100 °C": 6.5, "200 °C": 7.8, "300 °C": 9.2, "400 °C": 10.6}, "paths": [{"whole_spin": "singlet", "tries": 128, "path": "The lowest found. A lower one may exist.", "stages": [{"saddle_between": "the reactants' complex and the products' complex, by descents on the potential, whose saddle is like this one", "imaginary_mode_cm-1": "354i", "enthalpy_over_the_free_reactants_at_298_K_kJ_mol": {"ωB97M-V": 264.5, "PW6B95-D3(BJ)": 248.3, "PBE0-D3(BJ)": 242.9, "r²SCAN-D4": 248.3, "CCSD(T)": 275.0, "range": "32.1 kJ/mol, 13% of their mean size", "signs": "agree"}, "of_which_zero_point_kJ_mol": 8.2, "entropy_at_298_K_J_mol_K": -168.1, "parting": ["Si–H 1.73 Å, order 0.36", "Si–Si 2.54 Å, order 0.57"], "forming": ["Si–Si 2.65 Å, order 0.44", "Si–H 1.63 Å, order 0.46"], "other_bonds_between_the_two": ["Si–Si 2.57 Å, order 0.43"], "charge_on_the_first_reactants_atoms_e": 0.05, "structure_Å": "C 0.00 0.00 0.00; H -0.38 0.49 -0.91; H 0.57 -0.89 -0.30; H -0.87 -0.32 0.60; Si 1.08 1.14 1.02; H -0.14 2.34 0.75; C 0.62 1.36 2.83; H 0.82 0.42 3.38; H 1.23 2.15 3.31; H -0.44 1.63 2.95; C 2.79 0.35 1.25; H 2.61 -0.55 1.87; H 3.46 1.01 1.82; H 3.31 0.02 0.35; Si 0.78 3.59 0.30; H -0.22 3.88 -0.75; H 0.56 4.18 1.66; H 1.99 4.43 -0.11; Si 2.38 2.17 -1.05; H 2.01 3.08 -2.17; H 3.74 2.51 -0.56; H 2.39 0.79 -1.62"}]}], "rates": {"°C": [100, 200, 300, 400], "log10_rate_constant_cm3_per_molecule_and_s": {"ωB97M-V": [-52.2, -44.3, -39.0, -35.4], "PW6B95-D3(BJ)": [-49.9, -42.5, -37.6, -34.1], "PBE0-D3(BJ)": [-49.2, -41.9, -37.1, -33.7], "r²SCAN-D4": [-50.0, -42.5, -37.6, -34.1], "CCSD(T)": [-53.7, -45.4, -40.0, -36.2], "range": [4.5, 3.5, 2.9, 2.5]}, "ωB97M-V_log10_chance_per_collision": [-42.8, -34.9, -29.7, -26.1], "ωB97M-V_limited_at_300_°C_by": "a saddle", "ωB97M-V_tunnelling_factor_at_the_highest_saddle": [1.1, 1.1, 1.0, 1.0]}, "run_times": ["search over shapes, conformers and spins, with the learned potential OrbMol-v2, 4 runs (5 to 17 atoms): 13 to 28 s each on 4 vCPUs (AMD EPYC, Intel Xeon).", "ωB97X-D3(BJ) relaxations and vibrations, and single points in four functionals, in PySCF, 3 runs (5 to 14 atoms): 24 to 213 s each on 4 vCPUs (AMD EPYC).", "ωB97X-D3(BJ) relaxations and vibrations, and single points in four functionals, in PySCF (17 atoms): 369 s on 8 vCPUs (AMD EPYC).", "search for a reaction's path, with the learned potential OrbMol-v2, 2 runs (22 atoms): 415 to 562 s each on 16 vCPUs (AMD EPYC, Intel Xeon).", "ωB97X-D3(BJ) saddle search and vibrations, and single points in four functionals, in PySCF (22 atoms): 1,383 s on 8 vCPUs (AMD EPYC).", "CCSD(T) in a triple-zeta basis, and MP2 in that and a quadruple-zeta one, in PySCF (22 atoms): 1,998 s on 32 vCPUs (AMD EPYC).", "CCSD(T) in a triple-zeta basis, and MP2 in that and a quadruple-zeta one, in PySCF (14 atoms): 525 s on 8 vCPUs (Intel Xeon).", "CCSD(T) in a triple-zeta basis, and MP2 in that and a quadruple-zeta one, in PySCF, 2 runs (5 to 8 atoms): 38 to 59 s each on 4 vCPUs (AMD EPYC).", "CCSD(T) in a triple-zeta basis, and MP2 in that and a quadruple-zeta one, in PySCF (17 atoms): 1,156 s on 16 vCPUs (AMD EPYC)."]}